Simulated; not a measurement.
{"formula": "Mg2TaN3", "space_group": "C2/c", "property": "effective masses", "method": {"name": "r²SCAN without spin–orbit coupling or phonons, as the bare bands' conductivity masses, averaged over each edge's carriers at 300 K", "program": "The DFT code and BoltzTraP2 26.3.1", "known_error": "In our tests against HSE06 with spin–orbit coupling, r²SCAN's mean masses were 8% off for the electrons of 12 semiconductors and 13% off for the holes of nine, which were mostly too light."}, "notes": ["A carrier's mass is the harmonic mean over directions.", "The distance to the next band is the least at one k-point, among the states within 0.1 eV of the edge.", "Coordinates of k are in the reciprocal axes of the conventional cell.", "The remaining notes are on the crystal's structure and ground state.", "The gap in r²SCAN is typically 20 to 30% too narrow, by our tests."], "structure": {"cell": {"a": 9.463, "b": 6.16, "c": 5.681, "beta": 117.45}, "sites": [["Mg", "8f", 0.1642, 0.08, 0.0759], ["Ta", "4e", 0, 0.4109, 0.25], ["N", "4e", 0, 0.0994, 0.25], ["N", "8f", 0.156, 0.431, 0.0748]], "relaxed_in": "r²SCAN", "starting_structure": "a guess, made by putting other elements into another crystal's structure, and relaxing or resizing it with learned potentials"}, "values": {"electron_mass_mₑ": 0.64, "electron_masses_by_direction_mₑ": {"at 29° from c": 0.36, "at 29° from the normal to the bc plane": 0.99, "along b": 1.1}, "electron_density_of_states_mass_mₑ": 1.1, "effective_density_of_conduction_states_at_300_K_per_cm3": 3.1e+19, "conduction_bottom_at": "near k = (0.58, 0, −0.29)", "distance_to_the_next_conduction_band_eV": 1.35, "hole_mass_mₑ": 0.66, "hole_masses_by_direction_mₑ": {"at 26° from a": 0.4, "at 26° from the normal to the ab plane": 0.78, "along b": 1.3}, "hole_density_of_states_mass_mₑ": 0.71, "effective_density_of_valence_states_at_300_K_per_cm3": 1.5e+19, "valence_top_at": "Γ", "distance_to_the_next_valence_band_eV": 0.37}, "ground_state": {"method": "r²SCAN", "program": "dft", "energy_above_hull_meV_per_atom": 0, "magnetic_order": "none"}, "run_times": {"this_property": ["r²SCAN single point with band energies, 5 runs (12 atoms, 60 k-points): from 6 s (bands at 116 k-points) to 9 s (bands at 320 k-points) on 16 vCPUs (AMD EPYC), summing to 39 s.", "r²SCAN single point with band energies (12 atoms, 60 k-points, bands at 1 k-point): 6 s on 4 vCPUs (AMD EPYC).", "BoltzTraP2, band interpolation and Boltzmann transport (12 atoms, 3 bands, 619 irreducible k-points): 13 s on 4 vCPUs (AMD EPYC).", "Together these used 12 vCPU-minutes."]}}